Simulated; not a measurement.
{"series": "Thermal ALD from Co(acac)2 and SiH2I2", "what_changes": "the film or its face", "about": "These values are gathered from the members' own records, and the series may have further members that aren't given here. A pair of members is compared in the methods that have both. The methods disagree on it if two put it in opposite orders, each by more than any stated margin, and it's otherwise too close to tell if one is within that margin. Signs are counted likewise. A percentage is null where the mean size is within the margin. Agreement between methods doesn't show that they're right.", "quantities": [{"quantity": "the lowest temperature at which the precursor by itself goes on depositing its metal, or a carbide, nitride, oxide or phosphide of it, in K", "methods_and_checks": ["Our own mean-field simulations of thermal ALD on one face of the film, every 25 °C from 50 to 650 °C, with rate constants from plane-wave DFT: rev-vdW-DF2's structures and vibrations, and each functional's single points. Doses are 10 Pa of the precursor for 2 s and 100 Pa of each co-reactant for 10 s. optB88-vdW is close kin to rev-vdW-DF2, and RPBE has no dispersion, which can give a molecule a false barrier to landing. The model has only the film's own surface and buries free carbon only where a quantity says so, so it can miss the decomposition that ends a real window. It assumes that by-products never return, so that an uphill cycle can run, that a dose of Si or B limits itself, and that just one layer of a compound film can react in a cycle, and mixes freely. It also assumes that H and a co-reactant's own species don't crowd the precursor's, though in DFT's layers they do. Many windows rest on that, so a note gives rev-vdW-DF2's value with shared crowding where it differs. Each cycle has its own list of steps, whose choice can change a carbon-bearing precursor's growth hundreds of times, and decide whether there is any. A full layer can jam, since a step's products need their whole size in it, which can give a false lack of growth. Growth can be very sensitive to those sizes: making one residue 7% smaller cut one cycle's a hundredfold, and giving fragments that differ only in H their own sizes, in place of one, moved some onsets by over 200 K, in several functionals alike. Growth counts as the film's where it's near its composition, the precursor doesn't go on depositing with its residues, and no one foreign solid stays favoured, with over one atom a nm² of its foreign elements on the face, through all the doses (in unlimited growth, the precursor's) of the last cycle, or of most of the last ones where they swing. One usually is after some dose, so a real film may be impure. Growth doesn't count as self-limited where a longer dose of the precursor, or of a co-reactant with Al or Zn, was found to raise the deposit steeply, to several layers. All four functionals put every checked deposition from a halide, a carbonyl or RuO4 too far uphill, by about half of its enthalpy's mean size, so a lack of growth, or etching, may be false even where they agree. This model missed our pass mark against published processes (70% of each outcome right, and temperatures within 50 K, better than guessing their median and 75% in order). So did an earlier version, whose cases guided its changes. It ran at its own doses, on flat faces, and is fitted to no case, but wasn't built blind to any. Growth counted, self-limited or not, at any temperature that the paper tried, unless one foreign solid stayed favoured. The figures are rev-vdW-DF2's. Its new cases are too few for a pass. Of 6 processes that grew the metal, it grew it in 3, but all of those are just old cases with one more dose. In 6 that grew an oxide or a nitride, it grew no metal, but nothing else either. For 7 precursors, its temperatures of decomposition were a mean 219 K from the published ones (42% of the absolute temperature; +162 K with its sign), or 120 K (23%; +40 K) if their carbon can become graphite, against 85 K for guessing their median. Many of the published ones are only upper bounds, and one is disputed. On the old cases, which are no test of the changes, it grew the metal in 19 of the 24 that did (RPBE in 4, and rev-vdW-DF2 in 2 if every adsorbate crowds every other), and wrongly in 3 of the 11 that didn't. It was off by 78 K (16%; +58 K) in 18 lowest reported temperatures of growth, against 47 K for guessing, and by 267 K (50%; +255 K) in 8 of decomposition, or 126 K (24%; +37 K) with graphite, against 86 K. Temperatures outside 50 to 650 °C count as those ends, and without graphite 9 of the 15 precursors didn't decompose below 650 °C. Most of the processes that grew the metal burn the ligands of Ru, Rh or Ir, and none confirms the model's growth from a chloride, or of a silicide or an aluminide. The model also missed our pass mark on published processes for Co, Cu, Ni, Pt, W and four nitrides, with no silicide or aluminide among them. They were listed beforehand, but the model was then changed after runs on closely related cycles, and a few weren't calculated. In rev-vdW-DF2 it grew the metal in 13 of 15 that did (7 if every adsorbate crowds every other, and 4 in RPBE), though two of those were only a Cu precursor's own decomposition. The count stayed at 13 until more of nitrogen's steps were added, which made it 14, but that came after these results had been seen, so the gain is no test. It grew the metal in just 2 of 12 more that had been set aside as poorer tests. It grew a conducting nitride in 2 of 10 that did, and only from 450 °C. Of 28 that gave an oxide, another nitride or nothing, it wrongly grew the conductor in 11 (4 with that crowding), and nothing in 14. With O₂ or O₃ as the only co-reactant, all 12 processes of Co, Cu, Ni and W really gave oxides, but it gave the metal in 7. It was off by a mean 122 K (23% of the absolute temperature; +89 K with its sign) in 11 lowest reported temperatures of growth, most of all on the nitrides, against 79 K for guessing their median. In 11 temperatures of decomposition, many only bounds and none on Cu or Ni, it was off by 264 K (51%; +264 K), or 135 K (26%; +84 K) with graphite, against 66 K. Those figures count as 650 °C the 2 that didn't grow below that, and the 7 that didn't decompose (1 with graphite)."], "members": [{"member": "CoSi(100)", "note": "No temperature can be given in r²SCAN+rVV10, optB88-vdW and RPBE. With shared crowding, 648 K. Any metal from the precursor by itself grows at this compound face's rates, though it would soon cover the face, so such growth may be false. The precursor's carbon has no sink in the model's main runs, so any that stays shuts the face, and limits the growth by assumption. A lack of deposition by the precursor alone, or a window's upper end, is therefore no sign that it's stable. In the other limit, if its carbon can also become graphite with no barrier, which may be too easy, the precursor alone still stops up to 650 °C in rev-vdW-DF2. Other residues, or fragments that don't reach bare C, can still shut the face, so that is no sign of stability either. Each functional takes free Co(acac)2 at its own lowest spin, with 1 unpaired electron in rev-vdW-DF2, but 3 in r²SCAN+rVV10. On the face they all began from rev-vdW-DF2's spin, so one that favours another may bind it too weakly, by up to several tenths of an eV.", "rev-vdW-DF2": 773.0}, {"member": "CoSi₂(110)", "note": "No temperature can be given in rev-vdW-DF2, r²SCAN+rVV10, optB88-vdW and RPBE. The precursor's carbon has no sink in the model's main runs, so any that stays shuts the face, and limits the growth by assumption. A lack of deposition by the precursor alone, or a window's upper end, is therefore no sign that it's stable. In the other limit, if its carbon can also become graphite with no barrier, which may be too easy, the precursor alone still stops up to 650 °C in rev-vdW-DF2. Other residues, or fragments that don't reach bare C, can still shut the face, so that is no sign of stability either. Each functional takes free Co(acac)2 at its own lowest spin, with 1 unpaired electron in rev-vdW-DF2, but 3 in r²SCAN+rVV10. On the face they all began from rev-vdW-DF2's spin, so one that favours another may bind it too weakly, by up to several tenths of an eV."}, {"member": "CoSi₂(111)", "note": "No temperature can be given in RPBE. With shared crowding, 773 K. Any metal from the precursor by itself grows at this compound face's rates, though it would soon cover the face, so such growth may be false. The precursor's carbon has no sink in the model's main runs, so any that stays shuts the face, and limits the growth by assumption. A lack of deposition by the precursor alone, or a window's upper end, is therefore no sign that it's stable. In the other limit, if its carbon can also become graphite with no barrier, which may be too easy, the precursor alone still stops up to 650 °C in rev-vdW-DF2. Other residues, or fragments that don't reach bare C, can still shut the face, so that is no sign of stability either. Each functional takes free Co(acac)2 at its own lowest spin, with 1 unpaired electron in rev-vdW-DF2, but 3 in r²SCAN+rVV10. On the face they all began from rev-vdW-DF2's spin, so one that favours another may bind it too weakly, by up to several tenths of an eV. Near or below the simulated amounts of O*, DFT's layers rebuild the face or react, so their saturation is unsure, and a real face may go on reacting.", "rev-vdW-DF2": 748.0, "r²SCAN+rVV10": 823.0, "optB88-vdW": 798.0}]}, {"quantity": "the lowest temperature at which one dose of the precursor by itself leaves a C atom a nm² in broken ligands, in K", "methods_and_checks": ["Our own mean-field simulations of thermal ALD on one face of the film, every 25 °C from 50 to 650 °C, with rate constants from plane-wave DFT: rev-vdW-DF2's structures and vibrations, and each functional's single points. Doses are 10 Pa of the precursor for 2 s and 100 Pa of each co-reactant for 10 s. optB88-vdW is close kin to rev-vdW-DF2, and RPBE has no dispersion, which can give a molecule a false barrier to landing. The model has only the film's own surface and buries free carbon only where a quantity says so, so it can miss the decomposition that ends a real window. It assumes that by-products never return, so that an uphill cycle can run, that a dose of Si or B limits itself, and that just one layer of a compound film can react in a cycle, and mixes freely. It also assumes that H and a co-reactant's own species don't crowd the precursor's, though in DFT's layers they do. Many windows rest on that, so a note gives rev-vdW-DF2's value with shared crowding where it differs. Each cycle has its own list of steps, whose choice can change a carbon-bearing precursor's growth hundreds of times, and decide whether there is any. A full layer can jam, since a step's products need their whole size in it, which can give a false lack of growth. Growth can be very sensitive to those sizes: making one residue 7% smaller cut one cycle's a hundredfold, and giving fragments that differ only in H their own sizes, in place of one, moved some onsets by over 200 K, in several functionals alike. Growth counts as the film's where it's near its composition, the precursor doesn't go on depositing with its residues, and no one foreign solid stays favoured, with over one atom a nm² of its foreign elements on the face, through all the doses (in unlimited growth, the precursor's) of the last cycle, or of most of the last ones where they swing. One usually is after some dose, so a real film may be impure. Growth doesn't count as self-limited where a longer dose of the precursor, or of a co-reactant with Al or Zn, was found to raise the deposit steeply, to several layers. All four functionals put every checked deposition from a halide, a carbonyl or RuO4 too far uphill, by about half of its enthalpy's mean size, so a lack of growth, or etching, may be false even where they agree. This model missed our pass mark against published processes (70% of each outcome right, and temperatures within 50 K, better than guessing their median and 75% in order). So did an earlier version, whose cases guided its changes. It ran at its own doses, on flat faces, and is fitted to no case, but wasn't built blind to any. Growth counted, self-limited or not, at any temperature that the paper tried, unless one foreign solid stayed favoured. The figures are rev-vdW-DF2's. Its new cases are too few for a pass. Of 6 processes that grew the metal, it grew it in 3, but all of those are just old cases with one more dose. In 6 that grew an oxide or a nitride, it grew no metal, but nothing else either. For 7 precursors, its temperatures of decomposition were a mean 219 K from the published ones (42% of the absolute temperature; +162 K with its sign), or 120 K (23%; +40 K) if their carbon can become graphite, against 85 K for guessing their median. Many of the published ones are only upper bounds, and one is disputed. On the old cases, which are no test of the changes, it grew the metal in 19 of the 24 that did (RPBE in 4, and rev-vdW-DF2 in 2 if every adsorbate crowds every other), and wrongly in 3 of the 11 that didn't. It was off by 78 K (16%; +58 K) in 18 lowest reported temperatures of growth, against 47 K for guessing, and by 267 K (50%; +255 K) in 8 of decomposition, or 126 K (24%; +37 K) with graphite, against 86 K. Temperatures outside 50 to 650 °C count as those ends, and without graphite 9 of the 15 precursors didn't decompose below 650 °C. Most of the processes that grew the metal burn the ligands of Ru, Rh or Ir, and none confirms the model's growth from a chloride, or of a silicide or an aluminide. The model also missed our pass mark on published processes for Co, Cu, Ni, Pt, W and four nitrides, with no silicide or aluminide among them. They were listed beforehand, but the model was then changed after runs on closely related cycles, and a few weren't calculated. In rev-vdW-DF2 it grew the metal in 13 of 15 that did (7 if every adsorbate crowds every other, and 4 in RPBE), though two of those were only a Cu precursor's own decomposition. The count stayed at 13 until more of nitrogen's steps were added, which made it 14, but that came after these results had been seen, so the gain is no test. It grew the metal in just 2 of 12 more that had been set aside as poorer tests. It grew a conducting nitride in 2 of 10 that did, and only from 450 °C. Of 28 that gave an oxide, another nitride or nothing, it wrongly grew the conductor in 11 (4 with that crowding), and nothing in 14. With O₂ or O₃ as the only co-reactant, all 12 processes of Co, Cu, Ni and W really gave oxides, but it gave the metal in 7. It was off by a mean 122 K (23% of the absolute temperature; +89 K with its sign) in 11 lowest reported temperatures of growth, most of all on the nitrides, against 79 K for guessing their median. In 11 temperatures of decomposition, many only bounds and none on Cu or Ni, it was off by 264 K (51%; +264 K), or 135 K (26%; +84 K) with graphite, against 66 K. Those figures count as 650 °C the 2 that didn't grow below that, and the 7 that didn't decompose (1 with graphite)."], "members": [{"member": "CoSi(100)", "note": "None up to 923 K in RPBE. Perhaps lower in rev-vdW-DF2, r²SCAN+rVV10 and optB88-vdW. Any metal from the precursor by itself grows at this compound face's rates, though it would soon cover the face, so such growth may be false. The precursor's carbon has no sink in the model's main runs, so any that stays shuts the face, and limits the growth by assumption. A lack of deposition by the precursor alone, or a window's upper end, is therefore no sign that it's stable. In the other limit, if its carbon can also become graphite with no barrier, which may be too easy, the precursor alone still stops up to 650 °C in rev-vdW-DF2. Other residues, or fragments that don't reach bare C, can still shut the face, so that is no sign of stability either. Each functional takes free Co(acac)2 at its own lowest spin, with 1 unpaired electron in rev-vdW-DF2, but 3 in r²SCAN+rVV10. On the face they all began from rev-vdW-DF2's spin, so one that favours another may bind it too weakly, by up to several tenths of an eV.", "rev-vdW-DF2": 323.0, "r²SCAN+rVV10": 323.0, "optB88-vdW": 323.0}, {"member": "CoSi₂(110)", "note": "None up to 923 K in RPBE. Perhaps lower in rev-vdW-DF2, r²SCAN+rVV10 and optB88-vdW. The precursor's carbon has no sink in the model's main runs, so any that stays shuts the face, and limits the growth by assumption. A lack of deposition by the precursor alone, or a window's upper end, is therefore no sign that it's stable. In the other limit, if its carbon can also become graphite with no barrier, which may be too easy, the precursor alone still stops up to 650 °C in rev-vdW-DF2. Other residues, or fragments that don't reach bare C, can still shut the face, so that is no sign of stability either. Each functional takes free Co(acac)2 at its own lowest spin, with 1 unpaired electron in rev-vdW-DF2, but 3 in r²SCAN+rVV10. On the face they all began from rev-vdW-DF2's spin, so one that favours another may bind it too weakly, by up to several tenths of an eV.", "rev-vdW-DF2": 323.0, "r²SCAN+rVV10": 323.0, "optB88-vdW": 323.0}, {"member": "CoSi₂(111)", "note": "None up to 923 K in RPBE. Perhaps lower in rev-vdW-DF2, r²SCAN+rVV10 and optB88-vdW. Any metal from the precursor by itself grows at this compound face's rates, though it would soon cover the face, so such growth may be false. The precursor's carbon has no sink in the model's main runs, so any that stays shuts the face, and limits the growth by assumption. A lack of deposition by the precursor alone, or a window's upper end, is therefore no sign that it's stable. In the other limit, if its carbon can also become graphite with no barrier, which may be too easy, the precursor alone still stops up to 650 °C in rev-vdW-DF2. Other residues, or fragments that don't reach bare C, can still shut the face, so that is no sign of stability either. Each functional takes free Co(acac)2 at its own lowest spin, with 1 unpaired electron in rev-vdW-DF2, but 3 in r²SCAN+rVV10. On the face they all began from rev-vdW-DF2's spin, so one that favours another may bind it too weakly, by up to several tenths of an eV. Near or below the simulated amounts of O*, DFT's layers rebuild the face or react, so their saturation is unsure, and a real face may go on reacting.", "rev-vdW-DF2": 323.0, "r²SCAN+rVV10": 323.0, "optB88-vdW": 323.0}], "agreement": {"margin": 25.0, "all methods": {"on_each_member's_sign": {"agree": 3, "disagree": 0}, "on_each_pair's_order": {"agree": 0, "disagree": 0, "too_close_to_tell": 3}}, "r²SCAN+rVV10 against rev-vdW-DF2": {"on_each_member's_sign": {"agree": 3, "disagree": 0}, "on_each_pair's_order": {"agree": 0, "disagree": 0, "too_close_to_tell": 3}, "mean_difference": 0.0, "mean_absolute_difference_as_percent_of_the_mean_size": 0.0, "mean_absolute_difference_in_changes_between_members_as_percent_of_their_mean_size": null}, "optB88-vdW against rev-vdW-DF2": {"on_each_member's_sign": {"agree": 3, "disagree": 0}, "on_each_pair's_order": {"agree": 0, "disagree": 0, "too_close_to_tell": 3}, "mean_difference": 0.0, "mean_absolute_difference_as_percent_of_the_mean_size": 0.0, "mean_absolute_difference_in_changes_between_members_as_percent_of_their_mean_size": null}}}, {"quantity": "the width of the film's window of self-limited growth up to 400 °C, in K (25 for each temperature in it)", "methods_and_checks": ["Our own mean-field simulations of thermal ALD on one face of the film, every 25 °C from 50 to 650 °C, with rate constants from plane-wave DFT: rev-vdW-DF2's structures and vibrations, and each functional's single points. Doses are 10 Pa of the precursor for 2 s and 100 Pa of each co-reactant for 10 s. optB88-vdW is close kin to rev-vdW-DF2, and RPBE has no dispersion, which can give a molecule a false barrier to landing. The model has only the film's own surface and buries free carbon only where a quantity says so, so it can miss the decomposition that ends a real window. It assumes that by-products never return, so that an uphill cycle can run, that a dose of Si or B limits itself, and that just one layer of a compound film can react in a cycle, and mixes freely. It also assumes that H and a co-reactant's own species don't crowd the precursor's, though in DFT's layers they do. Many windows rest on that, so a note gives rev-vdW-DF2's value with shared crowding where it differs. Each cycle has its own list of steps, whose choice can change a carbon-bearing precursor's growth hundreds of times, and decide whether there is any. A full layer can jam, since a step's products need their whole size in it, which can give a false lack of growth. Growth can be very sensitive to those sizes: making one residue 7% smaller cut one cycle's a hundredfold, and giving fragments that differ only in H their own sizes, in place of one, moved some onsets by over 200 K, in several functionals alike. Growth counts as the film's where it's near its composition, the precursor doesn't go on depositing with its residues, and no one foreign solid stays favoured, with over one atom a nm² of its foreign elements on the face, through all the doses (in unlimited growth, the precursor's) of the last cycle, or of most of the last ones where they swing. One usually is after some dose, so a real film may be impure. Growth doesn't count as self-limited where a longer dose of the precursor, or of a co-reactant with Al or Zn, was found to raise the deposit steeply, to several layers. All four functionals put every checked deposition from a halide, a carbonyl or RuO4 too far uphill, by about half of its enthalpy's mean size, so a lack of growth, or etching, may be false even where they agree. This model missed our pass mark against published processes (70% of each outcome right, and temperatures within 50 K, better than guessing their median and 75% in order). So did an earlier version, whose cases guided its changes. It ran at its own doses, on flat faces, and is fitted to no case, but wasn't built blind to any. Growth counted, self-limited or not, at any temperature that the paper tried, unless one foreign solid stayed favoured. The figures are rev-vdW-DF2's. Its new cases are too few for a pass. Of 6 processes that grew the metal, it grew it in 3, but all of those are just old cases with one more dose. In 6 that grew an oxide or a nitride, it grew no metal, but nothing else either. For 7 precursors, its temperatures of decomposition were a mean 219 K from the published ones (42% of the absolute temperature; +162 K with its sign), or 120 K (23%; +40 K) if their carbon can become graphite, against 85 K for guessing their median. Many of the published ones are only upper bounds, and one is disputed. On the old cases, which are no test of the changes, it grew the metal in 19 of the 24 that did (RPBE in 4, and rev-vdW-DF2 in 2 if every adsorbate crowds every other), and wrongly in 3 of the 11 that didn't. It was off by 78 K (16%; +58 K) in 18 lowest reported temperatures of growth, against 47 K for guessing, and by 267 K (50%; +255 K) in 8 of decomposition, or 126 K (24%; +37 K) with graphite, against 86 K. Temperatures outside 50 to 650 °C count as those ends, and without graphite 9 of the 15 precursors didn't decompose below 650 °C. Most of the processes that grew the metal burn the ligands of Ru, Rh or Ir, and none confirms the model's growth from a chloride, or of a silicide or an aluminide. The model also missed our pass mark on published processes for Co, Cu, Ni, Pt, W and four nitrides, with no silicide or aluminide among them. They were listed beforehand, but the model was then changed after runs on closely related cycles, and a few weren't calculated. In rev-vdW-DF2 it grew the metal in 13 of 15 that did (7 if every adsorbate crowds every other, and 4 in RPBE), though two of those were only a Cu precursor's own decomposition. The count stayed at 13 until more of nitrogen's steps were added, which made it 14, but that came after these results had been seen, so the gain is no test. It grew the metal in just 2 of 12 more that had been set aside as poorer tests. It grew a conducting nitride in 2 of 10 that did, and only from 450 °C. Of 28 that gave an oxide, another nitride or nothing, it wrongly grew the conductor in 11 (4 with that crowding), and nothing in 14. With O₂ or O₃ as the only co-reactant, all 12 processes of Co, Cu, Ni and W really gave oxides, but it gave the metal in 7. It was off by a mean 122 K (23% of the absolute temperature; +89 K with its sign) in 11 lowest reported temperatures of growth, most of all on the nitrides, against 79 K for guessing their median. In 11 temperatures of decomposition, many only bounds and none on Cu or Ni, it was off by 264 K (51%; +264 K), or 135 K (26%; +84 K) with graphite, against 66 K. Those figures count as 650 °C the 2 that didn't grow below that, and the 7 that didn't decompose (1 with graphite)."], "members": [{"member": "CoSi(100)", "note": "Any metal from the precursor by itself grows at this compound face's rates, though it would soon cover the face, so such growth may be false. The precursor's carbon has no sink in the model's main runs, so any that stays shuts the face, and limits the growth by assumption. A lack of deposition by the precursor alone, or a window's upper end, is therefore no sign that it's stable. In the other limit, if its carbon can also become graphite with no barrier, which may be too easy, the precursor alone still stops up to 650 °C in rev-vdW-DF2. Other residues, or fragments that don't reach bare C, can still shut the face, so that is no sign of stability either. Each functional takes free Co(acac)2 at its own lowest spin, with 1 unpaired electron in rev-vdW-DF2, but 3 in r²SCAN+rVV10. On the face they all began from rev-vdW-DF2's spin, so one that favours another may bind it too weakly, by up to several tenths of an eV.", "rev-vdW-DF2": 0.0, "r²SCAN+rVV10": 0.0, "optB88-vdW": 0.0, "RPBE": 0.0}, {"member": "CoSi₂(110)", "note": "The precursor's carbon has no sink in the model's main runs, so any that stays shuts the face, and limits the growth by assumption. A lack of deposition by the precursor alone, or a window's upper end, is therefore no sign that it's stable. In the other limit, if its carbon can also become graphite with no barrier, which may be too easy, the precursor alone still stops up to 650 °C in rev-vdW-DF2. Other residues, or fragments that don't reach bare C, can still shut the face, so that is no sign of stability either. Each functional takes free Co(acac)2 at its own lowest spin, with 1 unpaired electron in rev-vdW-DF2, but 3 in r²SCAN+rVV10. On the face they all began from rev-vdW-DF2's spin, so one that favours another may bind it too weakly, by up to several tenths of an eV.", "rev-vdW-DF2": 0.0, "r²SCAN+rVV10": 0.0, "optB88-vdW": 0.0, "RPBE": 0.0}, {"member": "CoSi₂(111)", "note": "Any metal from the precursor by itself grows at this compound face's rates, though it would soon cover the face, so such growth may be false. The precursor's carbon has no sink in the model's main runs, so any that stays shuts the face, and limits the growth by assumption. A lack of deposition by the precursor alone, or a window's upper end, is therefore no sign that it's stable. In the other limit, if its carbon can also become graphite with no barrier, which may be too easy, the precursor alone still stops up to 650 °C in rev-vdW-DF2. Other residues, or fragments that don't reach bare C, can still shut the face, so that is no sign of stability either. Each functional takes free Co(acac)2 at its own lowest spin, with 1 unpaired electron in rev-vdW-DF2, but 3 in r²SCAN+rVV10. On the face they all began from rev-vdW-DF2's spin, so one that favours another may bind it too weakly, by up to several tenths of an eV. Near or below the simulated amounts of O*, DFT's layers rebuild the face or react, so their saturation is unsure, and a real face may go on reacting.", "rev-vdW-DF2": 0.0, "r²SCAN+rVV10": 0.0, "optB88-vdW": 0.0, "RPBE": 0.0}], "agreement": {"margin": 25.0, "all methods but RPBE": {"on_each_member's_sign": {"agree": 0, "disagree": 0, "too_close_to_tell": 3}, "on_each_pair's_order": {"agree": 0, "disagree": 0, "too_close_to_tell": 3}}, "all methods": {"on_each_member's_sign": {"agree": 0, "disagree": 0, "too_close_to_tell": 3}, "on_each_pair's_order": {"agree": 0, "disagree": 0, "too_close_to_tell": 3}}, "r²SCAN+rVV10 against rev-vdW-DF2": {"on_each_member's_sign": {"agree": 0, "disagree": 0, "too_close_to_tell": 3}, "on_each_pair's_order": {"agree": 0, "disagree": 0, "too_close_to_tell": 3}, "mean_difference": 0.0, "mean_absolute_difference_as_percent_of_the_mean_size": null, "mean_absolute_difference_in_changes_between_members_as_percent_of_their_mean_size": null}, "optB88-vdW against rev-vdW-DF2": {"on_each_member's_sign": {"agree": 0, "disagree": 0, "too_close_to_tell": 3}, "on_each_pair's_order": {"agree": 0, "disagree": 0, "too_close_to_tell": 3}, "mean_difference": 0.0, "mean_absolute_difference_as_percent_of_the_mean_size": null, "mean_absolute_difference_in_changes_between_members_as_percent_of_their_mean_size": null}, "RPBE against rev-vdW-DF2": {"on_each_member's_sign": {"agree": 0, "disagree": 0, "too_close_to_tell": 3}, "on_each_pair's_order": {"agree": 0, "disagree": 0, "too_close_to_tell": 3}, "mean_difference": 0.0, "mean_absolute_difference_as_percent_of_the_mean_size": null, "mean_absolute_difference_in_changes_between_members_as_percent_of_their_mean_size": null}}}]}